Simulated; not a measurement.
{"formula": "Sr3Pd2O6", "space_group": "C2/c", "property": "phonon spectrum", "method": {"name": "harmonic phonons by finite displacements in r²SCAN", "program": "The DFT code for the forces and phonopy 4.13 for the interpolation, with our own scripts for the force constants and sums", "known_error": "In our tests of r²SCAN on insulators without moments, the highest optical frequency at Γ, without any longitudinal shift, was typically 1.3% from the measured one (91 crystals) and the entropy at 298 K 1.2% (62), with nine in ten within about 6 and 4%, but one soft polar mode was 30% too low."}, "notes": ["The force constants are from frozen waves at 6 distinct wavevectors, on a superlattice that is at least 13 Å across.", "The LO–TO splitting is from Born charges and ε∞ found by perturbation theory with r²SCAN.", "The optical frequencies at Γ are without the shift of the longitudinal modes.", "The sums over the modes are given whether or not the crystal survives to each temperature, and leave out anharmonicity and thermal expansion.", "An instability between the calculated wavevectors could be missed, as could a weak one to a uniform strain.", "The Debye temperature is that of a Debye spectrum with the same mean frequency, and can lie far from the usual one, which rests on the sound waves.", "The dispersion's lines are in the reciprocal axes of the conventional cell, and run from Γ up to the wave that doubles the primitive cell. A point with * is interpolated, which is least sure for the lowest branches, and can make a real mode imaginary. At ζ = 0 the longitudinal modes have their shift for that direction.", "Wavevectors q are in the reciprocal axes of the conventional cell.", "The remaining notes are on the crystal's structure and ground state.", "In our tests on compounds of Rh, Ir, Pd, Pt or Au with oxygen or a halogen, the gap in r²SCAN was typically 30 to 50% narrower than HSE06's, which may itself be too wide."], "values": {"has_imaginary_modes": false, "highest_frequency_cm-1": 617, "optical_frequencies_at_gamma_cm-1": [97, 104, 106, 108, 111, 117, 117, 122, 123, 130, 141, 141, 144, 145, 149, 153, 158, 170, 176, 176, 183, 184, 188, 198, 199, 212, 232, 234, 252, 270, 276, 292, 314, 328, 330, 336, 342, 345, 364, 370, 377, 381, 395, 435, 437, 462, 465, 470, 470, 487, 489, 507, 520, 520, 526, 531, 534, 536, 537, 551, 559, 579, 579], "highest_longitudinal_frequency_at_gamma_cm-1": 617, "frequencies_at_zone_boundary_cm-1": {"q = (1/2, 1/2, 0)": [57, 70, 74, 75, 101, 106, 110, 115, 116, 123, 125, 129, 131, 132, 139, 140, 148, 149, 152, 157, 166, 167, 172, 178, 192, 197, 197, 202, 214, 218, 248, 248, 279, 286, 295, 302, 319, 331, 335, 341, 358, 362, 372, 377, 383, 392, 432, 434, 466, 468, 472, 473, 492, 500, 506, 521, 523, 524, 533, 534, 543, 547, 572, 577, 585, 594], "q = (0, 0, 1/2)": [71, 71, 81, 81, 100, 100, 111, 111, 119, 119, 126, 126, 131, 131, 138, 138, 148, 148, 159, 159, 162, 162, 177, 177, 190, 190, 213, 213, 214, 214, 245, 245, 281, 281, 301, 301, 327, 327, 350, 350, 357, 357, 363, 363, 394, 394, 428, 428, 463, 463, 480, 480, 502, 502, 508, 508, 523, 523, 536, 536, 554, 554, 578, 578, 579, 579], "q = (1/2, 1/2, 1/2)": [71, 80, 91, 95, 96, 99, 101, 109, 112, 117, 125, 128, 132, 136, 140, 144, 150, 154, 156, 163, 167, 172, 173, 181, 188, 189, 196, 209, 216, 220, 233, 249, 271, 286, 291, 309, 318, 332, 352, 353, 358, 360, 368, 372, 383, 385, 422, 448, 457, 460, 483, 486, 495, 500, 506, 514, 517, 523, 524, 542, 548, 554, 578, 581, 583, 590], "q = (1, 0, 0)": [75, 84, 86, 94, 94, 102, 108, 112, 117, 120, 121, 122, 128, 129, 136, 139, 142, 147, 162, 174, 176, 176, 178, 181, 182, 184, 194, 199, 216, 218, 232, 245, 285, 287, 290, 308, 309, 336, 339, 350, 351, 356, 364, 384, 387, 388, 437, 437, 463, 468, 468, 479, 494, 499, 512, 514, 521, 522, 526, 540, 544, 554, 567, 580, 582, 590], "q = (1, 0, 1/2)": [99, 99, 102, 102, 105, 105, 110, 110, 118, 118, 121, 121, 133, 133, 138, 138, 150, 150, 158, 158, 166, 166, 174, 174, 186, 186, 196, 196, 210, 210, 246, 246, 285, 285, 299, 299, 326, 326, 346, 346, 359, 359, 369, 369, 381, 381, 429, 429, 464, 464, 483, 483, 505, 505, 513, 513, 514, 514, 548, 548, 559, 559, 572, 572, 581, 581]}, "dispersion_cm-1": {"(ζ, 0, 0)": {"ζ = 0": [0, 0, 0, 97, 104, 106, 108, 113, 117, 117, 122, 123, 136, 141, 141, 145, 149, 150, 158, 160, 170, 176, 176, 183, 184, 188, 198, 199, 220, 232, 234, 252, 270, 277, 295, 314, 328, 330, 336, 342, 347, 364, 370, 377, 386, 395, 435, 437, 463, 470, 470, 476, 487, 499, 507, 520, 520, 526, 534, 535, 537, 551, 559, 579, 579, 616], "ζ = 1/2*": [47, 56, 80, 91, 97, 104, 112, 113, 115, 122, 122, 127, 128, 137, 138, 146, 148, 153, 154, 155, 158, 170, 177, 179, 186, 189, 200, 206, 215, 218, 246, 250, 282, 284, 294, 300, 320, 333, 339, 339, 359, 361, 368, 373, 387, 392, 435, 435, 466, 471, 471, 475, 490, 491, 513, 517, 521, 525, 533, 535, 541, 557, 563, 577, 579, 607], "ζ = 1": [75, 84, 86, 94, 94, 102, 108, 112, 117, 120, 121, 122, 128, 129, 136, 139, 142, 147, 162, 174, 176, 176, 178, 181, 182, 184, 194, 199, 216, 218, 232, 245, 285, 287, 290, 308, 309, 336, 339, 350, 351, 356, 364, 384, 387, 388, 437, 437, 463, 468, 468, 479, 494, 499, 512, 514, 521, 522, 526, 540, 544, 554, 567, 580, 582, 590]}, "(0, ζ, 0)": {"ζ = 0": [0, 0, 0, 97, 103, 106, 108, 111, 117, 117, 122, 123, 130, 141, 144, 145, 147, 149, 153, 170, 171, 176, 183, 184, 185, 188, 199, 212, 212, 234, 246, 252, 270, 276, 292, 314, 328, 330, 336, 344, 345, 364, 371, 377, 381, 401, 435, 437, 462, 465, 470, 478, 489, 500, 507, 520, 526, 529, 531, 536, 537, 545, 551, 579, 579, 601], "ζ = 1/2*": [45, 51, 83, 90, 97, 104, 105, 113, 116, 118, 122, 124, 126, 133, 135, 142, 149, 153, 161, 170, 170, 173, 176, 183, 184, 188, 198, 208, 217, 227, 236, 247, 278, 282, 290, 313, 318, 334, 336, 341, 351, 364, 367, 381, 383, 397, 433, 435, 465, 466, 471, 476, 495, 499, 509, 517, 520, 528, 529, 535, 538, 555, 557, 581, 581, 597], "ζ = 1": [75, 84, 86, 94, 94, 102, 108, 112, 117, 120, 121, 122, 128, 129, 136, 139, 142, 147, 162, 174, 176, 176, 178, 181, 182, 184, 194, 199, 216, 218, 232, 245, 285, 287, 290, 308, 309, 336, 339, 350, 351, 356, 364, 384, 387, 388, 437, 437, 463, 468, 468, 479, 494, 499, 512, 514, 521, 522, 526, 540, 544, 554, 567, 580, 582, 590]}, "(0, 0, ζ)": {"ζ = 0": [0, 0, 0, 97, 104, 106, 108, 113, 117, 117, 122, 123, 132, 141, 141, 145, 145, 149, 158, 168, 170, 176, 176, 183, 184, 190, 198, 199, 227, 232, 234, 252, 270, 277, 295, 314, 328, 330, 336, 342, 353, 364, 370, 377, 382, 395, 435, 437, 465, 465, 470, 470, 487, 507, 520, 520, 525, 526, 532, 534, 537, 551, 559, 579, 579, 596], "ζ = 1/4*": [37, 40, 68, 100, 102, 103, 107, 111, 112, 115, 121, 128, 130, 136, 138, 141, 151, 153, 157, 166, 167, 167, 174, 181, 185, 190, 202, 206, 223, 227, 235, 260, 264, 284, 294, 311, 328, 329, 340, 346, 356, 360, 368, 371, 388, 396, 431, 432, 463, 467, 473, 476, 493, 500, 514, 517, 524, 526, 533, 537, 543, 556, 563, 578, 579, 592], "ζ = 1/2": [71, 71, 81, 81, 100, 100, 111, 111, 119, 119, 126, 126, 131, 131, 138, 138, 148, 148, 159, 159, 162, 162, 177, 177, 190, 190, 213, 213, 214, 214, 245, 245, 281, 281, 301, 301, 327, 327, 350, 350, 357, 357, 363, 363, 394, 394, 428, 428, 463, 463, 480, 480, 502, 502, 508, 508, 523, 523, 536, 536, 554, 554, 578, 578, 579, 579]}}, "density_of_states": {"bin_width_cm-1": 40, "percent_of_modes": [0, 3, 12, 14, 12, 6, 3, 5, 7, 7, 3, 5, 8, 8, 6, 0]}, "mean_frequency_cm-1": 300, "mean_frequency_by_element_cm-1": {"Sr": 142, "Pd": 230, "O": 403}, "debye_temperature_of_the_mean_frequency_K": 576, "widest_gap_cm-1": 19, "branch_groups": [{"branches": 46, "range_cm-1": [0, 401], "kinetic_energy_percent": {"O": 39, "Sr": 39, "Pd": 22}}, {"branches": 2, "range_cm-1": [420, 448], "kinetic_energy_percent": {"O": 89, "Pd": 11}}, {"branches": 18, "range_cm-1": [457, 617], "kinetic_energy_percent": {"O": 90}}], "zero_point_energy_meV_per_atom": 55.8, "vibrational_free_energy_meV_per_atom": {"50 K": 56, "100 K": 54, "200 K": 43, "298 K": 23, "600 K": -75, "1000 K": -261}, "vibrational_entropy_J_per_K_mol_atoms": {"50 K": 1.6, "100 K": 6.1, "200 K": 15.3, "298 K": 22.8, "600 K": 38.3, "1000 K": 50.7}, "isochoric_heat_capacity_J_per_K_mol_atoms": {"50 K": 3.8, "100 K": 9.6, "200 K": 16.9, "298 K": 20.4, "600 K": 23.6, "1000 K": 24.4}, "isochoric_specific_heat_at_298_K_J_per_g_K": 0.393, "mean_on_site_force_constant_N_per_m": {"Sr": 117, "Pd": 457, "O": 169}, "rms_displacement_along_one_axis_at_298_K_Å": {"Sr": 0.079, "Pd": 0.063, "O": 0.084}, "rms_displacement_along_one_axis_at_0_K_Å": {"Sr": 0.039, "Pd": 0.031, "O": 0.056}, "rms_displacement_by_axis_at_298_K_Å": {"Sr": {"a": 0.078, "b": 0.082, "c": 0.076}, "Pd": {"a": 0.061, "b": 0.067, "c": 0.06}, "O": {"a": 0.081, "b": 0.091, "c": 0.078}}}, "structure": {"cell": {"a": 9.382, "b": 9.823, "c": 6.738, "beta": 90.57}, "sites": [["Sr", "4e", 0, 0.0964, 0.25], ["Sr", "8f", 0.1849, 0.4254, 0.3735], ["Pd", "4c", 0.25, 0.25, 0], ["Pd", "4e", 0, 0.6836, 0.25], ["O", "8f", 0.0555, 0.331, 0.0436], ["O", "8f", 0.1532, 0.07, 0.933], ["O", "8f", 0.2168, 0.3158, 0.7187]], "relaxed_in": "r²SCAN", "starting_structure": "a guess, made by putting other elements into another crystal's structure, and relaxing or resizing it with learned potentials"}, "ground_state": {"method": "r²SCAN", "program": "dft", "energy_above_hull_meV_per_atom": 0, "magnetic_order": "none"}, "notes_on_the_results": {"notes": ["The zone's boundary is listed only where a wave doubles the cell. The softest mode there has 49% of its kinetic energy on Sr, 37% on Pd and 13% on O. Sr moves furthest."]}, "run_times": {"this_property": ["r²SCAN single point, 161 runs: from 13 s (22 atoms, 96 k-points) to 91 s (44 atoms, 48 k-points) on 16 vCPUs (AMD EPYC), summing to 1.8 h.", "r²SCAN DFPT permittivity and Born charges with their ground state (22 atoms, 48 k-points, further k-points of its own for the field's response): 39 s on 16 vCPUs (AMD EPYC).", "phonopy, phonon spectrum and thermal properties from given force constants (22 atoms): 5 s on 4 vCPUs (AMD EPYC).", "phonopy, phonon density of states from given force constants (22 atoms): 3 s on 4 vCPUs (AMD EPYC).", "phonopy, phonon dispersion from given force constants (22 atoms): 2 s on 4 vCPUs (AMD EPYC).", "Together these used 28 vCPU-hours."]}}